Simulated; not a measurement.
{"formula": "Zr6Zn6N", "space_group": "Fd-3m", "property": "plasma frequency and Fermi velocity", "method": {"name": "r²SCAN", "program": "The DFT code and BoltzTraP2 26.3.1", "known_error": "In our tests on 28 metals, its plasma frequencies missed the measured ones by 13% in the median and were mostly too high, most of all in the magnets Fe and FeSn, at 1.7 and 2.6 times the measured."}, "notes": ["BoltzTraP2 interpolated the bands from 328 irreducible k-points. The sums over the Fermi surface are at 300 K, without spin–orbit coupling. The plasma frequency is Drude's, unscreened. All electrons are taken to have one mean free path λ, which isn't calculated. Correlations that make electrons heavier are left out.", "These are the figures of the magnetic order that is given, and can change much with that order."], "caution": "The crystal's structure or ground state is in some doubt; see the notes after the results.", "values": {"plasma_frequency_eV": 1.91, "rms_fermi_velocity_1e5_m_per_s": 1.82, "resistivity_times_mean_free_path_1e-16_ohm_m2": 27.0, "spin_polarisation_of_current_percent": 42}, "structure": {"origin_choice": 2, "cell": {"a": 12.027}, "sites": [["Zr", "48f", 0.4345, 0.125, 0.125], ["Zn", "16c", 0, 0, 0], ["Zn", "32e", 0.2054, 0.2054, 0.2054], ["N", "8b", 0.375, 0.375, 0.375]], "relaxed_in": "r²SCAN", "starting_structure": "a guess, made by putting other elements into another crystal's structure, and relaxing or resizing it with learned potentials"}, "ground_state": {"method": "r²SCAN", "program": "dft", "energy_above_hull_meV_per_atom": 5, "magnetic_order": "ferromagnetic", "kind_of_order_is_decided_in_this_method": false}, "notes_on_the_results": {"notes": ["The mean plasma frequency is 1.61 eV for the majority spin and 1.03 eV for the minority spin, which add in squares. In these sums the two spins have 0.44 and 0.26 states per eV and atom, with root-mean-square velocities of 1.93 and 1.62 × 10⁵ m/s. With one relaxation time, the current's spin polarisation is 42%, in favour of the majority spin.", "The remaining notes are on the crystal's structure and ground state.", "The magnetic order is undecided, since the lowest states are too close to rank with confidence. DFT often gives a metal weak moments that the real one lacks, so this one's may not be real."]}, "run_times": {"this_property": ["r²SCAN single point with band energies, 9 runs (26 atoms, 6×6×6 k-mesh, spin-polarised): from 24 s (bands at 16 k-points) to 2.1 min (bands at 320 k-points) on 16 vCPUs (AMD EPYC), summing to 13 min.", "BoltzTraP2, band interpolation and Boltzmann transport, 5 runs (26 atoms, 26 bands): from 6 s (16 irreducible k-points) to 14 s (328 irreducible k-points) on 4 vCPUs (AMD EPYC), summing to 43 s.", "Together these used 3.5 vCPU-hours."]}}